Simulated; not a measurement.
{"property": "binding of a point defect to a dislocation", "host": "Au", "host_structure": "fcc", "dislocation": "1/2⟨110⟩ edge dislocation", "burgers_vector": "1/2⟨110⟩, 2.89 Å long", "line": "⟨112⟩", "glide_plane": "{111}", "defect": "interstitial C", "series": ["Interstitials at the 1/2⟨110⟩ edge dislocation in Au, by defect", "Interstitial C at the dislocations of Au, by dislocation", "Interstitial C at the 1/2⟨110⟩ edge dislocation in fcc elements, by host"], "definition": "The defect's energy in the perfect crystal less that at its best place found at the core, each over the same cell without it, so that a positive value means attraction. The defect is defined by the atoms added and removed, and may take any shape.", "cell": "A periodic cell of 744 atoms, 10.0 Å long along the line, has two straight dislocations of opposite sign. Each lies 26 Å from the nearest other, and the cell was strained to cancel its mean normal stresses across the line, which leaves shear stresses of up to 0.5 GPa. Like dislocations repeat every 45 Å on a glide plane, which makes a split or spread core narrower than a lone one. One dislocation takes the defect.", "method": "Plane-wave PAW DFT in our DFT code, at 0 K, with no vibrations or spin–orbit coupling. Every run has a cutoff of 330 eV (the middle of its fade, and below the program's default for many elements), with our DFT code's larger frozen core for Au, and Gaussian smearing of 0.25 eV. PBEsol relaxed the structures, at its own lattice. The values in r²SCAN and RPBE are single points on those, scaled to each one's own volume. Each supercell's energy follows our DFT code's search for lower electronic states, magnetic ones included. The reference is a perfect supercell of 288 atoms with the same length along the line. Forces are under 0.02 eV/Å, with the atoms over 12 Å across the line from the defect held, on a 1×1×2 k-mesh that is shifted by a quarter step. Half-shifted meshes of 2×2×6 and 3×3×6 in the two cells, run from the same moments with no new search, change PBEsol's binding by +0.05 eV, which is added to each method's value. They also decide between places within 0.08 eV.", "search": "At the core the learned potential PET-MAD made 72 relaxations, from unlike hollows and other places and from random leaps. DFT relaxed 4 structures: the lowest of those. The perfect crystal was searched likewise, with 2 in DFT.", "known_errors": "This kind of calculation narrowly missed its check against measurements. r²SCAN gave 9 of 13 bindings within a factor of 1.5 (median error 18%), while H in Al, N in Fe, O in Ta and Ag in Al were 36 to 70% too weak. Differences between like cases had 13 of 16 signs right, but a median error of 53%, where 50% was allowed. That covers only the hosts Al, Fe, Ni, Cu, Ag, Ta and W. In a test with embedded-atom potentials, this cell bound a vacancy 16% more strongly in Al and 26% more strongly in Cu than a cell over twice as wide. In 5 DFT repeats, a line at least half as long again changed the binding by 0.015 eV (3%) on average. In 11 random cases, a search twice as wide and from another seed changed none by over 0.03 eV (3%). On nine bindings in Al, Cu, Mo and W, eight of them in smaller cells, r²SCAN in VASP differed by 0.012 eV (2%) on average, and by at most 0.035 eV (9%). On 27 in Al, Nb and Ta it differed by 0.029 eV (4%) on average, and most for Fe, whose moments differed too: by 0.12 eV (14%) in Ta, and by 0.23 eV in Nb, where our DFT code found no binding. In 58 tests of r²SCAN, PBEsol and RPBE on small cells, these settings gave forces within 0.5% of those at 600 eV with the default cores.", "binding_energy_eV": {"PBEsol": 0.72, "r²SCAN": 0.66, "RPBE": 0.53}, "agreement": "All find attraction. They span 0.19 eV, or 30% of their mean size.", "by_place": {"about": "PBEsol's binding at each unlike place that it relaxed, on the relaxations' mesh, plus the finer meshes' change of the best place's binding. So the other rows can be 0.1 eV off.", "columns": ["x from the core's middle (Å)", "y", "the clean site's volume (% over the crystal's)", "nearest atoms", "binding (eV)"], "rows": [[0.0, 1.5, 2.9, "5 Au at 2.07–2.22 Å", 0.72], [0.0, 0.6, 1.6, "6 Au at 2.13–2.30 Å", 0.48], [4.6, 0.9, 1.8, "4 Au at 2.04–2.08 Å", 0.45]]}, "structures_in_PBEsol": {"about": "Of the main states. Atoms are given in Å from the guest, with z along the line, and at the core y normal to {111}. The crystal's nearest neighbours are 2.89 Å apart. An interstitial's clean site is the six nearest atoms of the clean cell. A Löwdin charge depends on its basis, and suits only a comparison of the two places.", "clean_core": {"atoms_unlike_the_crystal's_by_common_neighbour_analysis_in_5.00_ang_of_line": {"hcp": 10, "other": 9}}, "at_the_core": {"ang_from_the_core's_middle": 1.5, "side": "away from the extra half-plane (stretched)", "clean_site's_Voronoi_volume_percent_over_the_crystal's": 2.9, "nearest_atoms": "5 Au at 2.07–2.22 Å", "host_atoms_that_moved_over_0.3_bonds": 0, "Lowdin_charge_e": -1.04, "moment_added_to_the_cell_muB": 0.0, "atoms": ["C 0.00 0.00 0.00", "Au 0.01 0.08 2.07", "Au 1.84 0.01 -0.99", "Au -1.84 0.01 -0.99", "Au 0.00 2.18 -0.09", "Au 0.01 -2.22 0.19", "Au 0.00 0.03 -3.35", "Au -1.36 -2.39 -2.29", "Au 1.38 -2.40 -2.29", "Au -3.22 0.05 1.67", "Au 3.22 0.04 1.69", "Au -2.75 -2.36 0.32", "Au 2.77 -2.37 0.31", "Au -1.62 2.30 2.43", "Au 1.64 2.30 2.44", "Au 1.58 2.27 -2.66", "Au -1.57 2.27 -2.66", "Au -1.38 -2.32 2.75", "Au 1.40 -2.32 2.75", "Au -3.12 2.33 -0.10", "Au 3.13 2.31 -0.09"]}, "in_the_perfect_crystal": {"nearest_atoms": "4 Au at 2.01 Å", "host_atoms_that_moved_over_0.3_bonds": 0, "Lowdin_charge_e": -1.0, "moment_added_to_the_cell_muB": 0.0, "atoms": ["C 0.00 0.00 0.00", "Au -1.64 -0.67 -0.95", "Au 0.02 -0.68 1.89", "Au 1.65 -0.67 -0.94", "Au 0.00 2.01 0.00", "Au 0.01 -0.61 -3.31", "Au -2.89 -0.60 1.67", "Au -1.44 1.78 2.51", "Au -1.44 -2.96 0.84", "Au 1.45 1.78 2.51", "Au 0.01 -2.97 -1.66", "Au 1.46 1.78 -2.51", "Au -2.90 1.79 -0.01", "Au -1.46 1.78 -2.52", "Au 2.92 -0.60 1.67", "Au 2.91 1.79 -0.01", "Au 1.48 -2.96 0.85"]}}, "run_times": ["PBEsol relaxation of the host alone in the dipole's cell, with a search for lower electronic states, in our DFT code (744 atoms): 308 s on one H100.", "a search of a defect's sites and shapes, with the learned potential PET-MAD, 2 runs (288 to 744 atoms): 333 to 753 s each on 16 vCPUs (AMD EPYC).", "PBEsol relaxation of the defect in the dipole's cell, with a search for lower electronic states, in our DFT code, 4 runs (745 atoms): 262 to 319 s each on one H100.", "PBEsol single point of the host alone in the dipole's cell, on a finer mesh, in our DFT code (744 atoms): 249 s on one H100.", "PBEsol single point of the defect in the dipole's cell, on a finer mesh, in our DFT code (745 atoms): 249 s on one H100.", "r²SCAN single point of the defect in the dipole's cell, with a search for lower electronic states, in our DFT code (745 atoms): 349 s on one H100.", "r²SCAN single point of the host alone in the dipole's cell, with a search for lower electronic states, in our DFT code (744 atoms): 338 s on one H100.", "RPBE single point of the defect in the dipole's cell, with a search for lower electronic states, in our DFT code (745 atoms): 209 s on one H100.", "RPBE single point of the host alone in the dipole's cell, with a search for lower electronic states, in our DFT code (744 atoms): 200 s on one H100.", "PBEsol relaxation of the host alone in the perfect supercell, with a search for lower electronic states, in our DFT code (288 atoms): 30 s on one H100.", "PBEsol relaxation of the defect in the perfect supercell, with a search for lower electronic states, in our DFT code, 2 runs (289 atoms): 34 s each on one H100.", "PBEsol single point of the host alone in the perfect supercell, on a finer mesh, in our DFT code (288 atoms): 30 s on one H100.", "PBEsol single point of the defect in the perfect supercell, on a finer mesh, in our DFT code (289 atoms): 31 s on one H100.", "r²SCAN single point of the defect in the perfect supercell, with a search for lower electronic states, in our DFT code (289 atoms): 45 s on one H100.", "r²SCAN single point of the host alone in the perfect supercell, with a search for lower electronic states, in our DFT code (288 atoms): 42 s on one H100.", "RPBE single point of the defect in the perfect supercell, with a search for lower electronic states, in our DFT code (289 atoms): 29 s on one H100.", "RPBE single point of the host alone in the perfect supercell, with a search for lower electronic states, in our DFT code (288 atoms): 31 s on one H100."]}